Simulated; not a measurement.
{"film": "amorphous In–Ga–Zn oxide (In:Ga:Zn = 10:1:1)", "defect": "an added N₂ molecule", "series": "N₂ molecules in amorphous In–Ga–Zn oxide (In:Ga:Zn = 10:1:1), from site to site", "method": "Plane-wave PAW DFT in our DFT code, at the one k-point (¼, ¼, ¼) and at the film's own fixed lattice. r²SCAN found the structures, with the middle of a smooth cutoff at 330 eV in the searches and then at 540 eV. HSE06, DD-PBE0 and HISS are single points at those structures, at 510 eV. DD-PBE0 has 1/ε∞ = 0.25 of exact exchange, by the film's calculated ε∞, and HISS is a double range-separated hybrid. An even number of electrons was relaxed without spin, and then tested for a lower magnetic state in r²SCAN, but not in the hybrids. \"HSE06, relaxed\" is no single point, but has each structure converged again in HSE06. At each charge DFT relaxed starting structures about the site. Where a first round of those gave a form of the wanted sort, with an even number of electrons, a learned potential proposed more. The lowest form of that sort was taken, which needn't be the lowest in the cell. Where hops were searched, it then settled, step by step, into any lower minimum that it reaches with its charge kept, either over less than 0.2 eV or, if that minimum is no hop away, by a way no higher than its lowest hop. The film wasn't annealed about it. Only whole, neutral N₂ was searched. The first starts lay within about 3.5 Å of the chosen O, and were followed wherever they relaxed to. No dispersion correction was added, which would lower a molecule's energy in the film. Its turning and rattling are treated as harmonic vibrations, which is crude in a wide void. A hop moves the defect by over 1.5 Å, or changes which anions are bonded to each other. It keeps its charge all the way, and in r²SCAN has a barrier back of at least 0.15 eV. Ways on which the charge leaves for a band weren't aimed at, and don't count. A hop may only cross the void that it's in, and leaving that can take several times as much, so the lowest doesn't show how mobile it is. It starts beside its cell's widest void, so the barriers to leaving that are probably higher than those between narrower places. A hop's barrier is r²SCAN's highest saddle over the start, with no zero-point energy or correction for images. Where it has several, those within 0.1 eV of that one were tested too, and some lower ones, as where its prefactor is large. Its rate adds the waiting time over any of them that lengthens the wait by a quarter or more in some method. An untested one may still be the slowest. A rate is along that one way, and counts no time in any minimum but the start. A hop's end may fall further. A single hop may be undone, so these aren't the activation energies of diffusion. Climbing-image nudged elastic bands (NEBs) ran towards the likeliest neighbouring minima. A saddle was sought at each hump, and any that converged was relaxed down both sides, until saddles, or NEBs with no hump, joined the two ends, or a few rounds had run. The lowest hops found are given, with each sort of end in turn. Rates are from harmonic transition-state theory with quantum modes and no thermal expansion, times Skodje and Truhlar's tunnelling factor for a parabolic barrier. A prefactor is one saddle's rate divided by exp(−barrier/kT), so it includes the zero-point energy, which the barrier leaves out. Every method's rate has r²SCAN's prefactor, in which any other mode within 15 cm⁻¹ of zero counts as 15. The modes are the whole cell's, at the lower cutoff. Structures and charges are r²SCAN's. A way that was still unjoined after a few rounds of NEBs was dropped, unless those put it under every joined hop, in which case more were run. In, Ga and Zn count as bonded to O, F or N within 2.65, 2.35 and 2.5 Å, and to Cl within 0.35 more. Two anions are bonded within 2.1 Å, or 2.3 with Cl. A metal's count of O leaves out an added O₂. Its bond to O is broken or made if it passes that length by 0.15 Å on both sides.", "film's_making": "The film is modelled by 7 cubic, periodic and stoichiometric cells of 177 atoms, with no surface and no hydrogen of their own. A learned potential cooled each from a melt, at 30 K/ps from 1,900 to 700 K, at no pressure. Most compositions were cooled more slowly, but those like this one then tend to crystallise. 1 more of this film's cells was dropped for beginning to crystallise. r²SCAN relaxed the cells to zero pressure, though a cube keeps a shear stress of about 1 GPa, and aged them: it put a vacancy (neutral, and +2) or a proton at each O, or a hydride beside each metal atom, relaxed, undid that and relaxed again, and kept any form that was over 0.04 eV lower with no O–O or metal–metal bond. A wider search can still find lower ones. A sputtered or ALD film isn't made so, and its structure may differ.", "known_errors": "At 14 sites of seven such defects in two compositions, r²SCAN's search was repeated with about twice the starts and paths. Two, of F and Cl in an O's place, found lower starts and hadn't ended. Of the others' 14 lowest barriers, eight stayed within 0.05 eV, and six fell, by 3 to 23%, so a lower hop is often missed. Converged again in cells four times as large, in r²SCAN at the lower cutoff, 13 barriers moved by 0.06 eV (root mean square; 4% of their mean), and one of them by about 20%. Another, which moves 26 atoms, didn't converge there. At the same structures, 94 r²SCAN barriers, none of them O₂'s, differed in VASP by 0.05 eV (root mean square; 4% of their mean), and the oxide ion's by 9%. Against the RPA at the same structures, 131 barriers of F, Cl, N₂ and the oxide ion differed by 8% in r²SCAN, 4% in HSE06, 5% in DD-PBE0 and 14% in HISS (root mean squares, over their mean of 1.3 eV). These defects' prefactors weren't tested, and nor was the harmonic approximation.", "lab_check": "We know of no measured barrier or rate that is surely this defect's, so these values are unchecked.", "cell": {"atoms": "In60 Ga6 Zn6 O105", "side_Å": 13.31, "film's_density_g/cm³": 6.57}, "site": "cell 6, site 116, an O that was chosen beside its cell's widest void", "charges": [{"charge": "0", "start": {"it_is": "an N₂ molecule", "bonds": ["N–N at 1.093 Å"], "its_anions": [{"atom": "N", "its_metals_(and_how_many_O_each_has)": "Zn at 2.47 Å (4 O)", "Bader_charge_e": -0.03}, {"atom": "N", "its_metals_(and_how_many_O_each_has)": "In at 2.63 Å (5 O)", "Bader_charge_e": -0.06}]}, "search": "12 relaxations at neighbouring places, 16 NEBs and 7 saddles, some of which may be the same", "hops": [{"hop": "N₂ moves to another place", "its_move_Å": 4.3, "saddles_on_the_way": 2, "film's_change": {"furthest_move": "N by 4.50 Å", "move_over_0.5_Å": "2 N, 13 O and 4 In", "bonds_broken": "8 In–O and 1 Ga–O", "bonds_made": "10 In–O and 1 Ga–O"}, "saddle": {"its_unstable_mode_moves_most": "N", "bonds": ["N–N at 1.100 Å"], "its_anions": [{"atom": "N", "its_metals_(and_how_many_O_each_has)": "none", "Bader_charge_e": -0.1}, {"atom": "N", "its_metals_(and_how_many_O_each_has)": "none", "Bader_charge_e": 0.01}], "atoms_within_3.5_Å_of_the_moving_N_xyz": "N 0.00 0.00 0.00; N -0.14 1.07 -0.22; O 2.30 -0.11 -1.17; In 2.53 0.00 0.99; O -1.52 -2.28 0.06; In -1.05 1.09 2.30; In 0.68 0.08 -2.87; O 1.15 0.77 2.65; O -2.63 1.37 0.64; O 1.80 -1.77 1.77; O -1.37 1.29 -2.45; O -0.99 -1.02 2.91; O -0.72 -1.37 -2.86", "imaginary_wavenumber_cm⁻¹": 47}, "end": {"it_is": "an N₂ molecule", "bonds": ["N–N at 1.101 Å"], "its_anions": [{"atom": "N", "its_metals_(and_how_many_O_each_has)": "In at 2.34 Å (5 O)", "Bader_charge_e": -0.18}, {"atom": "N", "its_metals_(and_how_many_O_each_has)": "none", "Bader_charge_e": 0.05}]}, "end_over_the_start_eV": {"r²SCAN": 1.58, "HSE06": 1.64, "DD-PBE0": 1.64, "HISS": 1.69}, "barrier_eV": {"r²SCAN": 1.75, "HSE06": 1.78, "DD-PBE0": 1.78, "HISS": 1.83}, "barrier's_range_across_methods": {"eV": 0.08, "percent_of_their_mean": 4}, "zero-point_change_eV": 0.01, "rates": {"100 °C": {"prefactor_THz": 1.3, "log10_of_the_rate_per_second": {"r²SCAN": -11.6, "HSE06": -11.9, "DD-PBE0": -11.9, "HISS": -12.7}, "range_in_decades": 1.1}, "250 °C": {"prefactor_THz": 1.4, "log10_of_the_rate_per_second": {"r²SCAN": -4.8, "HSE06": -5.0, "DD-PBE0": -5.0, "HISS": -5.5}, "range_in_decades": 0.8}, "400 °C": {"prefactor_THz": 1.4, "log10_of_the_rate_per_second": {"r²SCAN": -1.0, "HSE06": -1.1, "DD-PBE0": -1.2, "HISS": -1.6}, "range_in_decades": 0.6}}, "notes": ["At the saddle, a run in relaxed HSE06 failed.", "At the end, relaxing in HSE06 led to another structure, with a move of 1.0 Å, so that has no value.", "Much of the cell rearranges on the way, so its barrier and prefactor may depend strongly on the cell's size."]}]}], "note_on_the_runs": "A run of rough relaxations has up to four, with the time of all and the steps of the longest.", "run_times": ["rough r²SCAN relaxations of a search, in our DFT code, 3 runs (179 atoms): 634 to 871 s each on 4 vCPUs (AMD EPYC).", "rough r²SCAN bands, with their saddles and descents, in our DFT code, 16 runs (179 atoms): 241 to 5,463 s each on 4 vCPUs (AMD EPYC, AMD EPYC 9755, Intel Xeon).", "r²SCAN saddle search and single point, in our DFT code (179 atoms): 435 s on 8 vCPUs (AMD EPYC 9755).", "single points in HSE06, DD-PBE0, HISS, with the search for lower states, in our DFT code, 2 runs (179 atoms): 41 to 43 s each on one H100.", "r²SCAN relaxation and single point, in our DFT code (179 atoms): 443 s on 8 vCPUs (AMD EPYC 9755).", "HSE06 relaxation and single point, in our DFT code (179 atoms): 28 s on one H100.", "the whole cell's rough r²SCAN force constants, by finite differences, in our DFT code, 3 runs (179 atoms): 244 to 255 s each on one H100.", "single points in r²SCAN, HSE06, DD-PBE0, HISS, with the search for lower states, in our DFT code, 2 runs (179 atoms): 55 to 59 s each on one H100."]}